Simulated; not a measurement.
{"property": "local vibrational modes of a defect", "host": "quartz-type GeO₂", "formula": "GeO2", "defect": "a vacancy of Ge paired with an interstitial H", "symbol": "v_Ge–H_i", "charge": "0", "space_group_of_the_host": "P3_121", "series": ["Local modes of an interstitial H paired with another defect, in quartz-type GeO₂", "Local modes of v_Ge–H_i in quartz-type GeO₂, by charge", "Local modes of v_Ge–H_i(0) across hosts"], "method": "Every value is calculated by DFT, and not measured, in the plane-wave PAW program VASP 6.6.1, and is in the meta-GGA r²SCAN unless it's under another method's name. The cell has 72 sites, on the lattice of r²SCAN in our DFT code, with one mean-value k-point, a cutoff of 500 eV and the PAW files Ge_d, H_GW and O_GW_new. Each run began with a rough one in PBEsol. The form and spin that it starts from were the lowest at this charge in HSE06, in a search of many sites, shapes and spins in our DFT code, on an earlier build, in which this charge is stable for some Fermi levels. That leaves out states whose carrier spreads into the host's bands. Such a search misses a lower form in about 4% of cases. r²SCAN relaxed that start, and moved each light atom (H#2 and O#1) by ±0.02 Å along three axes. The other force constants began as the perfect supercell's in r²SCAN, with guessed springs for new bonds. Those that a local mode needs were then calculated, by further moves along it, until at least 95% of it lay along calculated moves. That analysis is by our own code. To compare methods, the screened hybrid HSE06 and the GGAs PBEsol and RPBE were each set to relax the defect in that cell, and to move it there along the highest of those modes, up to three (only the highest of a degenerate set), allowing for a small change in their shape. All keep that one lattice. Each method's own would change its values. A stretch's anharmonic levels solve Schrödinger's equation on r²SCAN's curve along that mode alone. That leaves out its coupling to bends, rotation and the neighbours' own motion, which matters most for H between two atoms or in a strong hydrogen bond. There is no dispersion term, spin–orbit coupling, temperature or zero-point expansion of the lattice.", "lab_check": "For modes of H, r²SCAN passed a check against 43 measured lines, mostly stretches, in Si, Ge, III–V and II–VI compounds and oxides. Taking the anharmonic fundamental where one is given, it was 3.3% off on average and 12% at worst, and its changes between defects in one host were 15% off, with the right sign in all 61 that were over 3%. Ten of those stretches have only a harmonic value, which was 5% too high on average. With the same anharmonic shifts, HSE06 was about 4% off (mostly too high), PBEsol 6% (mostly too low) and RPBE 3%. For modes of heavier atoms, r²SCAN passed a check against 45 measured lines in semiconductors, with none in an oxide. It found no mode for one. Its harmonic values of the rest were 2.0% off on average and 9% at worst, and its changes between defects in one host were 8% off, with the right sign in 269 of the 270 that were over 3%. HSE06 was about 2% off, and PBEsol and RPBE 3 to 4% too low. Over both H and heavier atoms, 45 isotope shifts were 4.6% off. Most of the measured lines were read in abstracts, reviews and tables, and no mode in a gap of the host's bands was among them.", "known_error": "In 95 defects in oxides, nitrides and other crystals with wide gaps, a cell of about twice this size changed local modes by 0.5% on average and 2.6% at most, but for one that relaxed otherwise. A 2×2×2 k-mesh changed those of about 120 defects by 0.2% on average and 3% at most. Harder PAW files at 950 eV changed 115 defects' modes by 0.5% on average and 7% at most. Moving every atom changed three defects' by at most 0.2%. A mode near a band's edge can count as local in one cell and not in another, and one can be missed if it's weakly localised, above all in a gap, or if it lies mostly on a displaced neighbour. Under 1,000 cm⁻¹ HSE06's values, which come from its forces, are now and then rough. ", "definitions": "A local mode here lies outside the perfect crystal's phonon bands (over 1% above their top, or in a gap and 2.5% clear of them), and has at least 30% of its kinetic energy on the light atoms and their neighbours. The defect's other atoms may have modes of their own, which are given apart, and only where they were calculated and lie over 2% above the bands. The point group is that of the atoms within about 3 Å of the defect, to 0.05 Å. Modes that it makes degenerate are given as one, at their mean, since the cell's shape and its k-points can split them, and can lower the point group too. Wavenumbers are harmonic unless they're called anharmonic, and are for each element's commonest isotope. Whether a mode shows in infrared absorption or Raman scattering isn't calculated. A light atom's force constants and own wavenumbers are with every other atom held, along its three principal axes, and aren't lines of a spectrum. Its quartiles are those of the wavenumbers among which its kinetic energy along that axis is shared once all atoms move. Inside the host's bands these are rough, since they rest mostly on the perfect crystal's force constants, and are no sharp lines. A small v is a vacancy.", "notes": ["The perfect host's force constants were calculated with the PAW file Ge_d_GW in place of Ge_d.", "PBEsol has no values, as by our test it relaxed to another structure, or put the unpaired electrons elsewhere.", "RPBE has no values, as by our test it relaxed to another structure, or put the unpaired electrons elsewhere."], "structure_in_r²SCAN": {"shape": "One O lies between the sites, with 1 O at 1.47 Å and 1 Ge at 1.83 Å. One H lies between the sites, with 1 O at 0.97 Å. A 4-fold site of Ge is empty, 1.28 Å from the O and 1.07 Å from the H. A 2-fold site of O is empty, 1.36 Å from the O and 2.16 Å from the H. The two empty sites are 1.74 Å apart. Those two atoms are 2.01 Å apart.", "point_group": "C1", "atoms_Å": {"O#1": "0.000 0.000 0.000", "H#2": "1.066 -0.072 -1.700", "O#3": "2.035 -0.036 -1.742", "O#4": "-0.363 -1.417 0.145", "Ge#5": "-1.206 1.117 0.796", "O#6": "-1.992 2.335 -0.153", "Ge#7": "2.742 -0.816 -3.123", "Ge#8": "-2.183 3.701 -1.220", "O#9": "-2.822 5.165 -0.522", "O#10": "-0.583 -1.160 -2.666"}, "largest_force_left_eV/Å": 0.008}, "electrons_in_r²SCAN": {"net_spin_μB": 1, "moments_in_the_atoms'_spheres_μB": {"O#10": 0.77}, "least_gap_within_one_spin_at_the_k_point_eV": 1.05, "energies_of_other_net_spins_above_it_unrelaxed_eV": {"3 μB": 3.12}}, "top_of_the_host's_phonon_bands_in_r²SCAN": "985 cm⁻¹, from the force constants of a perfect cell of 126 sites. Those lack the long-range field of the longest longitudinal optical waves, which may lie higher, or in a gap. Without that field a gap among the optical bands can also close, and a mode in it then isn't listed.", "local_modes": [{"r²SCAN_wavenumber_cm⁻¹": 3661, "degeneracy": 1, "lies": "272% above the host's phonon bands", "motion": "It mainly stretches O#3–H#2.", "shares_of_its_kinetic_energy": {"H#2": 0.94, "O#3": 0.06}, "moves_for_a_longest_of_1": {"H#2": "-1.00 -0.03 0.05", "O#3": "0.06 0.00 0.00"}, "changes_of_bonds_with_those_moves": {"H#2–O#3": 1.06}, "direction_of_H#2's_move": "87° from the c axis", "isotopes_in_r²SCAN": [{"change": "D in place of H at H#2", "wavenumber_cm⁻¹": 2666, "shift_cm⁻¹": -995.6, "ratio_of_H's_to_D's": 1.373}, {"change": "¹⁸O in place of ¹⁶O at O#3", "wavenumber_cm⁻¹": 3649, "shift_cm⁻¹": -11.9}], "anharmonic_in_r²SCAN": {"fundamental_cm⁻¹": 3482, "change_from_the_harmonic_%": -4.9, "first_overtone_cm⁻¹": 6778, "fundamental_with_D_cm⁻¹": 2571, "ratio_of_H's_to_D's": 1.354, "change_in_O#3–H#2_in_Å_and_energy_in_eV": ["-0.251 2.916", "-0.125 0.503", "0.000 0.000", "0.125 0.276", "0.251 0.845", "0.376 1.475", "0.502 2.053"]}, "by_method_cm⁻¹": {"r²SCAN": 3661, "HSE06": 3733}, "methods'_range_as_%_of_their_mean": 1.9}, {"r²SCAN_wavenumber_cm⁻¹": 762, "degeneracy": 1, "lies": "in the gap between the host's phonon bands, from 613 to 855 cm⁻¹", "motion": "It's mostly a motion of other atoms, with under a tenth of its kinetic energy on H#2 and O#1.", "shares_of_its_kinetic_energy": {"O#3": 0.79, "Ge#7": 0.17}, "moves_for_a_longest_of_1": {"O#1": "0.10 0.00 -0.07", "H#2": "-0.45 -0.06 0.10", "O#3": "-0.42 0.44 0.80", "Ge#7": "0.09 -0.10 -0.17"}, "changes_of_bonds_with_those_moves": {"O#1–Ge#5": 0.11}, "isotopes_in_r²SCAN": [{"change": "¹⁸O in place of ¹⁶O at O#3", "wavenumber_cm⁻¹": 728, "shift_cm⁻¹": -34.0}], "by_method_cm⁻¹": {"r²SCAN": 762, "HSE06": 777}, "methods'_range_as_%_of_their_mean": 2.0}, {"r²SCAN_wavenumber_cm⁻¹": 633, "degeneracy": 1, "lies": "in the gap between the host's phonon bands, from 613 to 855 cm⁻¹, but so near them that the longest longitudinal optical waves, which the cell lacks, may reach it", "shares_of_its_kinetic_energy": {"O#1": 0.59, "O#4": 0.16, "Ge#5": 0.11}, "moves_for_a_longest_of_1": {"O#1": "0.87 -0.14 -0.47", "H#2": "-0.02 0.51 -0.19", "O#3": "0.01 -0.08 -0.09", "O#4": "-0.49 -0.16 0.00", "Ge#5": "-0.17 0.05 0.10", "O#6": "0.04 0.02 -0.03", "O#10": "-0.09 0.01 -0.02"}, "changes_of_bonds_with_those_moves": {"O#1–O#4": 0.4, "O#1–Ge#5": 1.05}, "direction_of_O#1's_move": "62° from the c axis", "isotopes_in_r²SCAN": [{"change": "¹⁸O in place of ¹⁶O at O#1", "no_value": "It then mixes with other modes, or no longer counts as local."}], "by_method_cm⁻¹": {"r²SCAN": 633, "HSE06": 649}, "methods'_range_as_%_of_their_mean": 2.5}, {"r²SCAN_wavenumber_cm⁻¹": 378, "degeneracy": 1, "lies": "in the gap between the host's phonon bands, from 330 to 444 cm⁻¹", "motion": "It's mostly a motion of other atoms, with under a tenth of its kinetic energy on H#2 and O#1.", "shares_of_its_kinetic_energy": {"Ge#5": 0.31, "Ge#8": 0.15, "O#6": 0.13, "O#9": 0.07, "O#1": 0.03}, "moves_for_a_longest_of_1": {"O#1": "-0.33 -0.06 0.28", "H#2": "0.01 -0.49 0.37", "O#4": "-0.22 -0.15 -0.12", "Ge#5": "-0.18 0.64 -0.28", "O#6": "0.92 0.35 -0.18", "Ge#8": "-0.04 -0.28 0.42", "O#9": "-0.34 -0.65 0.17", "O#10": "-0.03 0.05 -0.03"}, "isotopes_in_r²SCAN": [{"change": "¹⁸O in place of ¹⁶O at O#1", "wavenumber_cm⁻¹": 377, "shift_cm⁻¹": -0.6}]}], "light_atoms_in_r²SCAN": [{"atom": "H#2", "neighbours_Å": {"O#3": 0.971}, "nearest_N_O_or_F_that_it_faces": "O#1, at 2.01 Å from it and 2.68 Å from O#3, with an angle of 124° at the H", "principal_axes": [{"axis": "-1.00 -0.02 0.06", "force_constant_eV/Å²": 46.8, "own_wavenumber_cm⁻¹": 3554, "quartiles_cm⁻¹": [3660, 3660, 3660]}, {"axis": "0.03 0.60 0.80", "force_constant_eV/Å²": 2.74, "own_wavenumber_cm⁻¹": 860, "quartiles_cm⁻¹": [910, 910, 910]}, {"axis": "-0.05 0.80 -0.60", "force_constant_eV/Å²": 0.98, "own_wavenumber_cm⁻¹": 514, "quartiles_cm⁻¹": [510, 510, 520]}], "harmonic_zero_point_energy_saved_by_D_meV": 86}, {"atom": "O#1", "neighbours_Å": {"O#4": 1.47, "Ge#5": 1.826}, "angle_between_them_°": 113, "principal_axes": [{"axis": "0.21 -0.96 -0.17", "force_constant_eV/Å²": 27.7, "own_wavenumber_cm⁻¹": 686, "quartiles_cm⁻¹": [330, 630, 890]}, {"axis": "0.84 0.26 -0.47", "force_constant_eV/Å²": 17.3, "own_wavenumber_cm⁻¹": 542, "quartiles_cm⁻¹": [300, 630, 630]}, {"axis": "0.50 -0.05 0.87", "force_constant_eV/Å²": 1.83, "own_wavenumber_cm⁻¹": 177, "quartiles_cm⁻¹": [110, 160, 210]}]}], "bonds_by_method_Å": {"H#2–O#3": {"r²SCAN": 0.971, "HSE06": 0.966}, "H#2···O#1": {"r²SCAN": 2.008, "HSE06": 1.986}, "O#1–O#4": {"r²SCAN": 1.47, "HSE06": 1.441}}, "host_crystal": {"primitive_cell_Å": ["4.9873 0.0000 0.0000", "-2.4936 4.3191 0.0000", "0.0000 0.0000 5.6746"], "supercell_matrices": {"72 sites": [[-1, -2, -1], [1, 2, -1], [2, 0, 1]]}}, "run_times": ["r²SCAN relaxation, force constants and local modes, in VASP, in the small cell (72 atoms): 8,716 s on 16 vCPUs (AMD EPYC).", "HSE06 relaxation and displacements, in VASP, in the small cell, begun again by direct minimisation as density mixing had failed (72 atoms): 32,575 s on 32 vCPUs (AMD EPYC).", "PBEsol relaxation and displacements, in VASP, in the small cell (72 atoms): 3,957 s on 16 vCPUs (AMD EPYC).", "RPBE relaxation and displacements, in VASP, in the small cell (72 atoms): 3,767 s on 16 vCPUs (AMD EPYC).", "r²SCAN single point at another spin, in VASP, in the small cell (72 atoms): 392 s on 16 vCPUs (AMD EPYC)."]}